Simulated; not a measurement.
{"property": "segregation of a dopant, solute or vacancy to a planar fault", "host": "W", "host_structure": "bcc", "fault": "top of the slip by 1/2[1 1 -1] on (1 1 2)", "guest": "Mg on a site of W", "series": ["Guests on sites of W at the top of the slip by 1/2[1 1 -1] on (1 1 2) in bcc W"], "definition": "A segregation energy is that of the cell with the guest at a site, less that with it at the reference, 11.1 Å from the fault's middle. A negative one means that the fault binds the guest. The crystal has slipped by 0.43 of the vector, where its energy is highest, so a negative one lowers the barrier to slip.", "method": "r²SCAN, with plane waves and PAW, in a fixed periodic cell of 102 sites, in which the faults lie 22 Å apart and the guest 9.0 Å from its images. The learned potential PET-MAD, which knows no charge, relaxed 15 starts, with the guest or its neighbours pushed off each site. r²SCAN relaxed every atom, from each ideal site, keeping each start's symmetry, with each atomic plane's centre held sideways. The plane waves faded out smoothly about a cutoff of 330 eV, with Gaussian smearing of 0.2 eV, and energies are taken to zero width. It was relaxed on 4×4×1 k-points, and its energy is on 7×7×2. The DFT code's search for lower electronic states ran on each final structure, on the coarser mesh, and included magnetic ones. PBEsol and RPBE repeated the main sites as single points on r²SCAN's structures, at 330 and 330 eV. The structures were scaled by 0.995 for PBEsol and 1.009 for RPBE, which brings the pure host to that functional's own volume. There is no spin–orbit coupling, and no vibration or temperature. Neighbours are listed out to 3.35 Å, or to 1.22 times the nearest one's distance if that is more.", "known_errors": "These segregation energies haven't been checked against measurements. Wider or longer cells, or denser k-meshes, moved the energies of ten substitutional solutes in nonmagnetic elemental metals by 0.005 eV (5%) on average, and at most by 0.02. Larger cells weren't tried in compounds. A search with three times the starts and no symmetry changed one of 13 cases drawn at random, none of them an interstitial, by over 0.01 eV. That was Ni in TiN, by 0.06, which can leave its site in several directions. A metal's expansion is an estimate, corrected by the finer mesh's stress and a guessed stiffness, and can differ by 0.05 Å from its relaxed structure's.", "segregation_energy_on_the_site_nearest_the_fault's_middle_eV": {"r2SCAN": -0.551, "PBEsol": -0.467, "RPBE": -0.467}, "agreement": "The methods agree on the sign. They span 0.084, or 17% of their mean size.", "sites": [{"height_ang": -0.75, "segregation_energy_eV": {"r2SCAN": -0.551, "PBEsol": -0.467, "RPBE": -0.467}, "r2SCAN": {"without_the_guest": {"neighbours_ang": "2 W at 2.713, 5 W at 2.743, 1 W at 2.869, 3 W at 3.168", "bader_charge_e": -0.03}, "neighbours_ang": "2 W at 2.729, 1 W at 2.742, 2 W at 2.760, 1 W at 2.857, 1 W at 2.863, 1 W at 2.874, 2 W at 3.124, 1 W at 3.138", "move_off_the_site_ang": 0.01, "bader_charge_e": 1.56, "segregation_on_the_coarser_mesh_eV": -0.592}}, {"height_ang": -2.04, "segregation_energy_eV": {"r2SCAN": -0.144, "PBEsol": -0.078, "RPBE": -0.092}, "r2SCAN": {"without_the_guest": {"neighbours_ang": "1 W at 2.736, 4 W at 2.743, 2 W at 2.747, 1 W at 2.869, 1 W at 3.162, 4 W at 3.169", "bader_charge_e": 0.03}, "neighbours_ang": "2 W at 2.787, 4 W at 2.798, 1 W at 2.803, 1 W at 2.822, 2 W at 3.123, 1 W at 3.157, 2 W at 3.165", "move_off_the_site_ang": 0.03, "bader_charge_e": 1.58, "segregation_on_the_coarser_mesh_eV": -0.173}}, {"height_ang": -3.34, "segregation_energy_eV": {"r2SCAN": 0.185}, "r2SCAN": {"without_the_guest": {"neighbours_ang": "1 W at 2.732, 2 W at 2.738, 5 W at 2.745, 1 W at 3.158, 2 W at 3.163, 3 W at 3.170", "bader_charge_e": 0.01}, "neighbours_ang": "1 W at 2.766, 1 W at 2.771, 2 W at 2.777, 3 W at 2.786, 1 W at 2.792, 2 W at 3.129, 2 W at 3.138, 2 W at 3.146", "move_off_the_site_ang": 0.01, "bader_charge_e": 1.59, "segregation_on_the_coarser_mesh_eV": 0.145}}, {"height_ang": -9.8, "segregation_energy_eV": {"r2SCAN": 0.018}, "r2SCAN": {"without_the_guest": {"neighbours_ang": "8 W at 2.744, 6 W at 3.169", "bader_charge_e": 0.0}, "neighbours_ang": "3 W at 2.782, 5 W at 2.785, 5 W at 3.143, 1 W at 3.145", "move_off_the_site_ang": 0.0, "bader_charge_e": 1.59, "segregation_on_the_coarser_mesh_eV": 0.007}}, {"height_ang": -11.09, "role": "the reference", "stands_at_eV": 0.0, "r2SCAN": {"without_the_guest": {"neighbours_ang": "8 W at 2.744, 6 W at 3.169", "bader_charge_e": 0.0}, "neighbours_ang": "8 W at 2.784, 6 W at 3.143", "move_off_the_site_ang": 0.0, "bader_charge_e": 1.59}}], "relaxation_volume_at_the_reference_from_the_cell's_pressure_r2SCAN_ang3": 0.3, "clean_fault_r2SCAN": {"energy_mJ_per_m2": 2019, "expansion_along_the_normal_ang": 0.19, "volume_for_each_site_ang3": 16.05}, "perfect_crystal_r2SCAN": {"space_group": "Im-3m (229)", "unstrained_cell_to_which_the_indices_refer": {"a_ang": 3.169, "b_ang": 3.169, "c_ang": 3.169, "alpha": 90.0, "beta": 90.0, "gamma": 90.0}, "bulk_modulus_at_fixed_shape_and_sites_GPa": 319}, "structures_r2SCAN": {"about": "The atoms are those nearest the guest, in Å from it, with z along the fault's normal.", "cell_ang": [[0.0, -8.963, 0.0], [8.233, 4.482, 0.0], [0.65, -2.241, 22.181]], "at_a_height_of_-0.75_ang": ["Mg 0.000 0.000 0.000", "W -0.286 2.256 1.506", "W -0.286 -2.261 1.503", "W 0.915 -0.002 -2.585", "W -0.921 2.271 -1.268", "W -0.922 -2.272 -1.268", "W 2.857 -0.002 -0.007", "W -2.863 -0.001 0.001", "W 0.636 -0.002 2.803", "W 1.816 2.209 -1.257", "W 1.812 -2.213 -1.257", "W -1.825 -0.001 -2.553", "W -2.100 -0.002 2.811", "W 2.464 2.258 1.528", "W 2.470 -2.260 1.527", "W -2.994 -2.237 1.515", "W -2.999 2.236 1.515", "W 3.376 -0.001 2.785", "W -0.007 2.243 -3.858", "W -0.008 -2.245 -3.858", "W -3.656 2.232 -1.284", "W -3.656 -2.235 -1.285", "W 0.011 4.478 -0.015", "W 3.662 -0.002 -2.585", "W -1.187 2.243 4.105", "W -1.187 -2.245 4.107", "W 1.559 2.241 4.108", "W 1.559 -2.244 4.107"], "at_the_reference": ["Mg 0.000 0.000 0.000", "W 0.919 0.000 -2.624", "W -0.919 0.000 2.624", "W 0.920 -2.278 1.310", "W -0.920 2.278 -1.311", "W 0.919 2.277 1.311", "W -0.919 -2.277 -1.311", "W 2.785 0.000 0.001", "W -2.785 0.000 -0.001", "W 1.822 -2.217 -1.282", "W -1.822 2.217 1.282", "W 1.817 0.000 2.564", "W 1.823 2.216 -1.281", "W -1.823 -2.216 1.281", "W -1.817 0.000 -2.564", "W 3.648 -2.240 1.301", "W -3.648 2.240 -1.301", "W 3.648 2.240 1.301", "W -3.648 -2.240 -1.301", "W 0.000 4.482 0.000", "W -3.661 0.000 2.589", "W 3.661 0.000 -2.589", "W -0.001 -2.247 -3.885", "W 0.001 2.247 3.885", "W 0.000 2.247 -3.885", "W 0.000 -2.247 3.885"]}, "run_times": ["r²SCAN relaxation of the perfect crystal, in the DFT code (1 atoms): 11 s on 8 vCPUs (AMD EPYC).", "r²SCAN single points of the perfect crystal, in the DFT code (17 atoms): 306 s on 8 vCPUs (AMD EPYC).", "r²SCAN relaxations and single points along a slip, in the DFT code, 2 runs (17 atoms): 165 to 1,400 s each on 16 vCPUs (AMD EPYC).", "a search of a guest's sites and forms on the learned potential PET-MAD (102 atoms): 43 s on 16 vCPUs (AMD EPYC).", "r²SCAN runs of the wide cell without a guest, in the DFT code, 2 runs (102 atoms): 235 to 457 s each on 16 vCPUs (AMD EPYC, AMD EPYC 9755).", "r²SCAN relaxation and single point of a guest at one site, in the DFT code, 5 runs (102 atoms): 1,392 to 3,231 s each on 16 vCPUs (AMD EPYC 9755, Intel Xeon 6975P-C, Intel Xeon Platinum 8259CL).", "PBEsol search for the perfect crystal's volume, in the DFT code (1 atoms): 5 s on 8 vCPUs (AMD EPYC).", "PBEsol single points on r²SCAN's structures, in the DFT code, 3 runs (102 atoms): 612 to 1,133 s each on 16 vCPUs (AMD EPYC 9755, Intel Xeon 6975P-C).", "RPBE search for the perfect crystal's volume, in the DFT code (1 atoms): 5 s on 8 vCPUs (AMD EPYC).", "RPBE single points on r²SCAN's structures, in the DFT code, 3 runs (102 atoms): 341 to 1,166 s each on 16 vCPUs (AMD EPYC, AMD EPYC 9755, Intel Xeon 6975P-C)."]}